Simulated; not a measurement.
{"material": "Fm-3m Rb₂PtCl₆(111) on P-1 Fe₃Al₂Si₃(001)", "family": "junctions of semiconductors and insulators", "design": {"substrate": "Fe3Al2Si3", "film": "Rb2PtCl6", "fit": 1}, "method": "One abrupt interface between two stoichiometric slabs in vacuum, at 0 K, with the film strained to the substrate. Indices are on the axes of each space group's standard setting. Each crystal was relaxed beforehand in r²SCAN+rVV10 in VASP. The learned potential PET-MAD ranked its faces and endings, and with D3 chose the arrangement, and but for magnetic metals and some other magnets set the film's thinning and inner displacements and each slab's far face, which DFT holds as they are. r²SCAN+rVV10 in our DFT code (PAW, 480 eV, dipole correction) relaxed up to 6 Å on each side of the interface, and the same atoms of each slab alone, for up to three pairs of endings. The values are those of the pair with the highest work of separation less the cost of its two cuts, which is the potential's less what the bare slabs gain in DFT. Band edges are those of the unstrained bulk crystals in HSE06, plus any spin–orbit shift from r²SCAN in VASP, lined up by the atoms' potentials in each slab's middle, and followed to the interface along any field there.", "check_against_measurements": {"summary": "The valence offsets were compared with published measurements on 103 pairs, whatever face was measured, and the conduction offsets on 40, many of them derived from measured gaps. They were 0.91 and 0.93 eV off (root mean square). Half of the valence offsets were within 0.38 eV, but 19 missed by over 1 eV, and the worst by 3.9 eV. Sorted afterwards, those with a face that is said to be made neutral by a partly filled plane, or with a warning of a field, did no better than predicting no change, and those with a gap of over 6 eV were about 1.2 eV off. The work and the dipole are unchecked. About a fifth of the library was added after this comparison: most of its magnets, ordered alloys and semimetals, every crystal of over 24 atoms, and those with Pr, Nd or a noble gas.", "properties": {"valence offset": {"bar": "missed, with a mean error in a change of 0.92 eV, against a bar of 0.35 and 1.76 for predicting no change", "least_change_taken_as_resolved": "0.95 eV"}, "conduction offset": {"bar": "missed, with a mean error in a change of 0.70 eV, against a bar of 0.35 and 1.42 for predicting no change", "least_change_taken_as_resolved": "0.95 eV"}}}, "known_limit": "Our DFT code often warns that a k-mesh, which is shifted off Γ, lacks the crystal's symmetry. For 107 bulk crystals with that warning, the HSE06 gaps were within 0.1 eV of VASP's. Its effect on the slabs is untested.", "warnings": ["Nothing tests how far the two crystals would react in time, or whether this interface could be grown. Other faces, endings or oxygen contents can give very different values."], "caution": "Some of these results are doubtful; see the notes after them.", "substrate": {"formula": "Fe3Al2Si3", "space_group": "P-1", "lattice_lengths_A": [4.556, 6.258, 7.379], "face": "(001)", "cells_in_the_ending": 1, "outer_planes_before_relaxing": "Al, Fe at 0.7 Å, Si at 1.1 Å, FeAl at 2.1 Å", "on_the_relaxed_bare_face": "each element's outermost atom lies at a depth of 0.0 Å for Al, 0.5 Å for Fe and 0.9 Å for Si", "hse06_gap_eV": 1.0, "r2scan_rvv10_gap_without_spin_orbit_coupling_eV": 0.41, "spin_orbit_coupling_included": false, "bare_ionisation_energy_eV": 4.72, "bare_electron_affinity_eV": 3.72}, "film": {"formula": "Rb2PtCl6", "space_group": "Fm-3m", "lattice_lengths_A": [9.836, 9.836, 9.836], "face": "(111)", "cells_in_the_ending": 1, "outer_planes_before_relaxing": "RbCl₃, Pt at 1.4 Å, RbCl₃ at 2.8 Å", "on_the_relaxed_bare_face": "each element's outermost atom lies at a depth of 0.0 Å for Cl, 0.1 Å for Rb and 1.3 Å for Pt", "note": "The lattice lengths are the unstrained crystal's, and the bare levels the strained film's.", "hse06_gap_eV": 3.02, "r2scan_rvv10_gap_without_spin_orbit_coupling_eV": 2.03, "spin_orbit_coupling_included": true, "bare_ionisation_energy_eV": 7.38, "bare_electron_affinity_eV": 4.36}, "fit": "2 cells of Rb₂PtCl₆(111) on 3 of Fe₃Al₂Si₃(001), with [10-1] along [110], in 84.1 Å² and 264 atoms; the film is strained by +2.1% and −1.8% in the plane and +0.1% along its normal", "values": {"valence_offset_eV": -1.9, "conduction_offset_eV": 0.11, "work_of_separation_J_per_m2": 1.18, "shortest_distance_across_A": 2.22, "interface_dipole_eV": 0.76, "alignment": "between types I and II, as the two conduction edges are nearly level"}, "standard_errors": {}, "definitions": {"valence_offset_eV": "The film's valence edge less the substrate's.", "conduction_offset_eV": "The film's conduction edge less the substrate's.", "work_of_separation_J_per_m2": "The energy to part the interface into two relaxed slabs, with the film still strained.", "shortest_distance_across_A": "The shortest distance between an atom of the substrate and one of the film.", "interface_dipole_eV": "How far joining raises the film's levels against the substrate's, from where a common vacuum level puts them."}, "search": ["the learned potential PET-MAD, with D3's dispersion, relaxed 32 placings, and has a work of separation of 1.28 J/m² for this one", "Fe₃Al₂Si₃ ends, before relaxing and in one cell of its face, in Al, Fe at 0.7 Å, Si at 1.1 Å, FeAl at 2.1 Å", "Rb₂PtCl₆ ends, before relaxing and in one cell of its face, in RbCl₃, Pt at 1.4 Å, RbCl₃ at 2.8 Å"], "other_endings": [], "bonding": "shortest distance across 2.22 Å (Cl–Fe, the film's atom first); contacts within 1.17 times their covalent radii and 0.7 Å of both atoms' shortest: Cl–Fe 3.6 per nm² at 2.22–2.26 Å, Cl–Al 4.8 per nm² at 2.27–2.43 Å, Pt–Al 1.2 per nm² at 2.53 Å, Rb–Si 2.4 per nm² at 3.70–3.83 Å", "structure": {"cell_A": [[3.4, 6.15, 0.0], [-10.267, 6.15, 0.0], [0.0, 0.0, 64.0]], "symbols": "Al Fe Si Fe Al Si Fe Si Si Fe Si Al Fe Si Fe Al Al Fe Si Fe Al Si Fe Si Si Fe Si Al Fe Si Fe Al Al Fe Si Fe Al Si Fe Si Si Fe Si Al Fe Si Fe Al Al Fe Si Fe Al Si Fe Si Si Fe Si Al Fe Si Fe Al Al Fe Si Fe Al Si Fe Si Si Fe Si Al Fe Si Fe Al Al Fe Si Fe Al Si Fe Si Si Fe Si Al Fe Si Fe Al Al Fe Si Fe Al Si Fe Si Si Fe Si Al Fe Si Fe Al Al Fe Si Fe Al Si Fe Si Si Fe Si Al Fe Si Fe Al Al Fe Si Fe Al Si Fe Si Si Fe Si Al Fe Si Fe Al Al Fe Si Fe Al Si Fe Si Si Fe Si Al Fe Si Fe Al Al Fe Si Fe Al Si Fe Si Si Fe Si Al Fe Si Fe Al Al Fe Si Fe Al Si Fe Si Si Fe Si Al Fe Si Fe Al Rb Cl Cl Cl Pt Cl Cl Cl Rb Rb Cl Cl Cl Pt Cl Cl Cl Rb Rb Cl Cl Cl Pt Cl Cl Cl Rb Rb Cl Cl Cl Pt Cl Cl Cl Rb Rb Cl Cl Cl Pt Cl Cl Cl Rb Rb Cl Cl Cl Pt Cl Cl Cl Rb Rb Cl Cl Cl Pt Cl Cl Cl Rb Rb Cl Cl Cl Pt Cl Cl Cl Rb", "substrate_atoms": 192, "positions_from_the_learned_potential_A": [[-5.11, 8.96, 7.34], [-2.84, 8.93, 7.83], [-6.36, 10.94, 8.16], [-7.4, 4.82, 8.9], [-1.92, 7.15, 9.03], [-4.09, 8.78, 9.7], [-6.38, 9.69, 10.18], [-8.63, 5.76, 10.44], [-6.36, 5.31, 10.94], [-5.17, 7.49, 11.3], [-2.86, 8.38, 11.78], [-5.21, 9.96, 12.25], [-3.0, 6.22, 12.53], [-5.22, 6.43, 13.34], [-4.01, 8.36, 13.72], [-6.54, 4.41, 13.77], [-1.73, 8.6, 14.44], [-5.41, 10.81, 14.49], [-3.05, 6.59, 14.88], [-5.27, 6.79, 15.69], [-4.2, 9.22, 15.96], [-6.54, 10.79, 16.47], [-7.65, 5.51, 16.92], [-1.93, 7.67, 17.29], [-4.21, 7.28, 17.72], [-3.05, 9.43, 18.09], [-5.31, 10.31, 18.54], [-6.5, 5.73, 19.05], [-5.43, 8.16, 19.32], [-3.09, 8.36, 20.14], [-6.44, 10.29, 20.52], [-4.41, 6.34, 20.57], [-4.16, 10.53, 21.24], [-2.13, 6.59, 21.29], [-5.48, 8.52, 21.67], [-3.14, 8.72, 22.48], [-6.63, 11.15, 22.75], [-3.26, 6.57, 23.27], [-5.52, 7.44, 23.72], [-4.36, 9.6, 24.08], [-2.08, 9.21, 24.52], [-5.48, 11.36, 24.89], [-6.58, 6.09, 25.34], [-4.37, 7.66, 25.85], [-3.3, 10.09, 26.12], [-5.52, 10.29, 26.93], [-7.71, 6.07, 27.31], [-2.29, 8.27, 27.37], [-5.43, 6.31, 28.04], [-4.56, 8.52, 28.09], [-6.75, 4.3, 28.47], [-5.57, 10.65, 29.28], [-3.35, 6.94, 29.55], [-5.74, 8.5, 30.01], [-3.41, 9.39, 30.51], [-5.63, 5.38, 30.88], [-7.9, 4.97, 31.38], [-2.19, 7.21, 31.65], [-4.55, 8.09, 32.06], [-5.44, 3.56, 32.83], [-9.14, 5.93, 32.91], [-6.8, 5.92, 33.63], [-5.83, 7.94, 33.98], [-3.52, 7.95, 34.32], [0.6, 2.81, 7.34], [-7.39, 8.93, 7.83], [-0.65, 4.8, 8.16], [1.71, 4.82, 8.9], [-6.48, 7.15, 9.03], [-8.64, 8.78, 9.7], [-0.67, 3.54, 10.18], [0.48, 5.76, 10.44], [2.76, 5.31, 10.94], [0.54, 1.34, 11.3], [-7.41, 8.38, 11.78], [0.5, 3.81, 12.25], [-7.56, 6.22, 12.53], [-9.77, 6.43, 13.34], [-8.56, 8.36, 13.72], [-7.69, 10.56, 13.77], [-6.28, 8.6, 14.44], [0.3, 4.66, 14.49], [-7.6, 6.59, 14.88], [-9.82, 6.79, 15.69], [1.51, 3.07, 15.96], [-0.83, 4.64, 16.47], [1.46, 5.51, 16.92], [-6.49, 7.67, 17.29], [-8.76, 7.28, 17.72], [-7.6, 9.43, 18.09], [0.4, 4.16, 18.54], [2.62, 5.73, 19.05], [0.28, 2.01, 19.32], [-7.65, 8.36, 20.14], [-0.73, 4.14, 20.52], [-8.97, 6.34, 20.57], [1.55, 4.38, 21.24], [-6.69, 6.59, 21.29], [0.23, 2.37, 21.67], [-7.7, 8.72, 22.48], [-0.92, 5.0, 22.75], [-7.82, 6.57, 23.27], [0.19, 1.29, 23.72], [1.35, 3.45, 24.08], [-6.64, 9.21, 24.52], [0.23, 5.21, 24.89], [2.53, 6.09, 25.34], [-8.93, 7.66, 25.85], [-7.86, 10.09, 26.12], [0.19, 4.14, 26.93], [1.4, 6.07, 27.31], [-6.84, 8.27, 27.37], [-9.99, 6.31, 28.04], [1.15, 2.37, 28.09], [2.36, 4.3, 28.47], [0.14, 4.51, 29.29], [-7.92, 6.9, 29.55], [-0.0, 2.34, 30.02], [-7.97, 9.39, 30.52], [-6.77, 11.54, 30.87], [1.21, 5.01, 31.34], [-6.74, 7.18, 31.62], [-9.04, 8.07, 32.11], [-6.71, 9.7, 32.8], [-0.02, 5.92, 32.91], [2.32, 5.94, 33.57], [-0.15, 1.84, 33.97], [-8.12, 7.84, 34.51], [-3.95, 2.81, 7.34], [-1.68, 2.78, 7.83], [-5.21, 4.8, 8.16], [-2.84, 4.82, 8.9], [-0.76, 1.0, 9.03], [-2.93, 2.63, 9.7], [-5.23, 3.54, 10.18], [-4.08, 5.76, 10.44], [-1.8, 5.31, 10.94], [-0.62, 7.49, 11.3], [-1.7, 2.23, 11.78], [-4.05, 3.81, 12.25], [1.55, 6.22, 12.53], [-0.66, 6.43, 13.34], [-2.85, 2.21, 13.72], [-1.98, 4.41, 13.77], [-0.57, 2.45, 14.44], [-4.26, 4.66, 14.49], [1.51, 6.59, 14.88], [-0.71, 6.79, 15.69], [-3.04, 3.07, 15.96], [-5.39, 4.64, 16.47], [-3.09, 5.51, 16.92], [-0.78, 1.52, 17.29], [0.35, 7.28, 17.72], [-1.89, 3.28, 18.09], [-4.15, 4.16, 18.54], [-1.94, 5.73, 19.05], [-0.87, 8.16, 19.32], [-1.94, 2.21, 20.14], [-5.28, 4.14, 20.52], [0.14, 6.34, 20.57], [-3.0, 4.38, 21.24], [2.42, 6.59, 21.29], [-0.92, 8.52, 21.67], [-1.99, 2.57, 22.48], [-5.47, 5.0, 22.75], [1.3, 6.57, 23.27], [-0.97, 7.44, 23.72], [-3.21, 3.45, 24.08], [-0.93, 3.06, 24.52], [-4.32, 5.21, 24.89], [-2.03, 6.09, 25.34], [0.19, 7.66, 25.85], [-2.15, 3.94, 26.12], [-4.37, 4.14, 26.93], [-3.16, 6.07, 27.31], [-1.13, 2.12, 27.37], [-0.88, 6.31, 28.04], [-3.4, 2.37, 28.09], [-2.2, 4.3, 28.47], [-4.41, 4.5, 29.28], [1.2, 6.93, 29.55], [-1.12, 8.51, 30.08], [-2.25, 3.25, 30.53], [-1.06, 5.48, 30.84], [-3.34, 5.0, 31.35], [-1.02, 1.03, 31.62], [0.11, 8.09, 32.24], [-0.9, 3.59, 32.6], [-4.58, 5.93, 32.89], [-2.25, 5.92, 33.59], [-1.25, 7.88, 34.1], [0.74, 7.02, 35.19], [0.13, 3.08, 56.54], [-6.71, 9.07, 56.63], [1.77, 6.2, 56.66], [-8.36, 6.19, 56.66], [-6.71, 7.15, 55.31], [0.13, 5.24, 53.96], [-8.35, 8.09, 53.93], [-1.64, 1.95, 53.93], [-6.72, 11.22, 53.84], [-6.71, 7.12, 51.0], [0.14, 0.83, 50.91], [-5.08, 10.24, 50.93], [1.91, 4.09, 50.93], [-6.72, 11.21, 49.58], [-6.72, 9.3, 48.24], [1.91, 6.03, 48.23], [-8.48, 6.03, 48.23], [0.14, 3.0, 48.16], [-6.72, 11.22, 45.31], [0.13, 4.93, 45.23], [-8.49, 8.2, 45.24], [-1.5, 2.04, 45.24], [0.14, 3.01, 43.89], [0.14, 1.1, 42.55], [-1.51, 3.98, 42.54], [1.77, 3.98, 42.54], [-6.71, 7.1, 42.47], [0.16, 3.21, 39.81], [-6.72, 8.92, 39.31], [2.02, 6.33, 39.02], [-8.37, 5.93, 39.62], [-6.73, 6.96, 38.09], [0.33, 5.08, 36.57], [-8.53, 7.85, 36.75], [-1.42, 2.84, 35.41], [-6.46, 10.96, 36.86], [-3.3, 9.23, 56.54], [-3.28, 2.92, 56.63], [-5.06, 6.2, 56.66], [-1.52, 6.19, 56.66], [0.12, 7.15, 55.31], [-6.71, 5.24, 53.96], [-1.52, 8.09, 53.93], [-5.08, 8.1, 53.93], [-3.29, 5.07, 53.84], [0.12, 7.12, 51.0], [-3.29, 6.98, 50.91], [-1.65, 4.1, 50.93], [-4.92, 4.09, 50.93], [-3.29, 5.06, 49.58], [-3.28, 3.15, 48.24], [-4.93, 6.03, 48.23], [-1.65, 6.03, 48.23], [-3.3, 9.15, 48.16], [-3.29, 5.07, 45.31], [-6.7, 4.93, 45.23], [-1.66, 8.2, 45.24], [-4.94, 8.19, 45.24], [-3.3, 9.16, 43.89], [-3.29, 7.25, 42.55], [-4.94, 10.13, 42.54], [-5.06, 3.98, 42.54], [0.12, 7.1, 42.47], [-3.14, 9.14, 39.8], [-3.03, 2.91, 38.94], [-4.99, 6.22, 39.4], [-1.54, 6.16, 39.6], [0.32, 7.13, 37.7], [-6.6, 5.01, 36.76], [-1.33, 8.25, 36.31], [-5.04, 8.06, 36.1], [-3.15, 5.31, 37.01]], "relaxed_positions_A": [[-5.11, 8.96, 7.34], [-2.84, 8.93, 7.83], [-6.36, 10.94, 8.16], [-7.4, 4.82, 8.9], [-1.92, 7.15, 9.03], [-4.09, 8.78, 9.7], [-6.38, 9.69, 10.18], [-8.63, 5.76, 10.44], [-6.36, 5.31, 10.94], [-5.17, 7.49, 11.3], [-2.86, 8.38, 11.78], [-5.21, 9.96, 12.25], [-3.0, 6.22, 12.53], [-5.22, 6.43, 13.34], [-4.01, 8.36, 13.72], [-6.54, 4.41, 13.77], [-1.73, 8.6, 14.44], [-5.41, 10.81, 14.49], [-3.05, 6.59, 14.88], [-5.27, 6.79, 15.69], [-4.2, 9.22, 15.96], [-6.54, 10.79, 16.47], [-7.65, 5.51, 16.92], [-1.93, 7.67, 17.29], [-4.21, 7.28, 17.72], [-3.05, 9.43, 18.09], [-5.31, 10.31, 18.54], [-6.5, 5.73, 19.05], [-5.43, 8.16, 19.32], [-3.09, 8.36, 20.14], [-6.44, 10.29, 20.52], [-4.41, 6.34, 20.57], [-4.16, 10.53, 21.24], [-2.13, 6.59, 21.29], [-5.48, 8.52, 21.67], [-3.14, 8.72, 22.48], [-6.63, 11.15, 22.75], [-3.26, 6.57, 23.27], [-5.52, 7.44, 23.72], [-4.36, 9.6, 24.08], [-2.08, 9.21, 24.52], [-5.48, 11.36, 24.89], [-6.58, 6.09, 25.34], [-4.37, 7.66, 25.85], [-3.3, 10.09, 26.12], [-5.52, 10.29, 26.93], [-7.71, 6.07, 27.31], [-2.29, 8.27, 27.37], [-5.43, 6.31, 28.04], [-4.56, 8.52, 28.09], [-6.75, 4.3, 28.47], [-5.57, 10.65, 29.28], [-3.36, 6.93, 29.56], [-5.73, 8.5, 30.02], [-3.39, 9.39, 30.51], [-5.63, 5.38, 30.88], [-7.9, 4.96, 31.37], [-2.18, 7.19, 31.65], [-4.54, 8.08, 32.06], [-5.54, 3.55, 32.81], [-9.14, 5.88, 32.93], [-6.76, 5.92, 33.64], [-5.81, 7.98, 33.99], [-3.5, 7.87, 34.33], [0.6, 2.81, 7.34], [-7.39, 8.93, 7.83], [-0.65, 4.8, 8.16], [1.71, 4.82, 8.9], [-6.48, 7.15, 9.03], [-8.64, 8.78, 9.7], [-0.67, 3.54, 10.18], [0.48, 5.76, 10.44], [2.76, 5.31, 10.94], [0.54, 1.34, 11.3], [-7.41, 8.38, 11.78], [0.5, 3.81, 12.25], [-7.56, 6.22, 12.53], [-9.77, 6.43, 13.34], [-8.56, 8.36, 13.72], [-7.69, 10.56, 13.77], [-6.28, 8.6, 14.44], [0.3, 4.66, 14.49], [-7.6, 6.59, 14.88], [-9.82, 6.79, 15.69], [1.51, 3.07, 15.96], [-0.83, 4.64, 16.47], [1.46, 5.51, 16.92], [-6.49, 7.67, 17.29], [-8.76, 7.28, 17.72], [-7.6, 9.43, 18.09], [0.4, 4.16, 18.54], [2.62, 5.73, 19.05], [0.28, 2.01, 19.32], [-7.65, 8.36, 20.14], [-0.73, 4.14, 20.52], [-8.97, 6.34, 20.57], [1.55, 4.38, 21.24], [-6.69, 6.59, 21.29], [0.23, 2.37, 21.67], [-7.7, 8.72, 22.48], [-0.92, 5.0, 22.75], [-7.82, 6.57, 23.27], [0.19, 1.29, 23.72], [1.35, 3.45, 24.08], [-6.64, 9.21, 24.52], [0.23, 5.21, 24.89], [2.53, 6.09, 25.34], [-8.93, 7.66, 25.85], [-7.86, 10.09, 26.12], [0.19, 4.14, 26.93], [1.4, 6.07, 27.31], [-6.84, 8.27, 27.37], [-9.99, 6.31, 28.04], [1.15, 2.37, 28.09], [2.36, 4.3, 28.47], [0.14, 4.5, 29.29], [-7.91, 6.91, 29.56], [0.02, 2.35, 30.05], [-7.97, 9.37, 30.52], [-6.77, 11.51, 30.88], [1.21, 4.99, 31.34], [-6.73, 7.16, 31.64], [-9.07, 8.02, 32.14], [-6.86, 9.65, 32.75], [0.0, 5.91, 32.92], [2.32, 5.91, 33.6], [-0.16, 1.77, 34.05], [-8.11, 7.76, 34.54], [-3.95, 2.81, 7.34], [-1.68, 2.78, 7.83], [-5.21, 4.8, 8.16], [-2.84, 4.82, 8.9], [-0.76, 1.0, 9.03], [-2.93, 2.63, 9.7], [-5.23, 3.54, 10.18], [-4.08, 5.76, 10.44], [-1.8, 5.31, 10.94], [-0.62, 7.49, 11.3], [-1.7, 2.23, 11.78], [-4.05, 3.81, 12.25], [1.55, 6.22, 12.53], [-0.66, 6.43, 13.34], [-2.85, 2.21, 13.72], [-1.98, 4.41, 13.77], [-0.57, 2.45, 14.44], [-4.26, 4.66, 14.49], [1.51, 6.59, 14.88], [-0.71, 6.79, 15.69], [-3.04, 3.07, 15.96], [-5.39, 4.64, 16.47], [-3.09, 5.51, 16.92], [-0.78, 1.52, 17.29], [0.35, 7.28, 17.72], [-1.89, 3.28, 18.09], [-4.15, 4.16, 18.54], [-1.94, 5.73, 19.05], [-0.87, 8.16, 19.32], [-1.94, 2.21, 20.14], [-5.28, 4.14, 20.52], [0.14, 6.34, 20.57], [-3.0, 4.38, 21.24], [2.42, 6.59, 21.29], [-0.92, 8.52, 21.67], [-1.99, 2.57, 22.48], [-5.47, 5.0, 22.75], [1.3, 6.57, 23.27], [-0.97, 7.44, 23.72], [-3.21, 3.45, 24.08], [-0.93, 3.06, 24.52], [-4.32, 5.21, 24.89], [-2.03, 6.09, 25.34], [0.19, 7.66, 25.85], [-2.15, 3.94, 26.12], [-4.37, 4.14, 26.93], [-3.16, 6.07, 27.31], [-1.13, 2.12, 27.37], [-0.88, 6.31, 28.04], [-3.4, 2.37, 28.09], [-2.2, 4.3, 28.47], [-4.4, 4.5, 29.29], [1.21, 6.92, 29.55], [-1.13, 8.51, 30.06], [-2.23, 3.22, 30.55], [-1.07, 5.43, 30.86], [-3.34, 4.97, 31.35], [-1.01, 0.99, 31.65], [0.07, 8.01, 32.12], [-0.9, 3.56, 32.68], [-4.55, 5.94, 32.9], [-2.21, 5.91, 33.57], [-1.22, 7.9, 34.13], [0.69, 6.77, 35.23], [0.02, 3.02, 56.49], [-6.82, 9.02, 56.58], [1.66, 6.14, 56.6], [-8.47, 6.13, 56.61], [-6.82, 7.09, 55.26], [0.01, 5.18, 53.9], [-8.46, 8.03, 53.88], [-1.76, 1.89, 53.88], [-6.84, 11.17, 53.79], [-6.82, 7.06, 50.95], [0.03, 0.77, 50.86], [-5.19, 10.19, 50.88], [1.8, 4.04, 50.88], [-6.83, 11.15, 49.53], [-6.83, 9.24, 48.19], [1.79, 5.97, 48.18], [-8.6, 5.97, 48.18], [0.02, 2.95, 48.1], [-6.83, 11.16, 45.26], [0.02, 4.87, 45.18], [-8.6, 8.14, 45.19], [-1.61, 1.99, 45.19], [0.02, 2.95, 43.84], [0.03, 1.04, 42.5], [-1.62, 3.92, 42.49], [1.66, 3.92, 42.49], [-6.82, 7.05, 42.42], [0.11, 3.06, 39.76], [-6.86, 8.86, 39.39], [1.86, 6.18, 39.05], [-8.7, 5.83, 39.75], [-6.87, 6.93, 38.14], [0.08, 4.92, 36.61], [-8.67, 7.84, 36.77], [-1.82, 2.88, 35.04], [-6.53, 10.91, 36.97], [-3.41, 9.17, 56.49], [-3.39, 2.87, 56.58], [-5.17, 6.14, 56.6], [-1.64, 6.13, 56.61], [0.01, 7.09, 55.26], [-6.82, 5.18, 53.9], [-1.63, 8.03, 53.88], [-5.19, 8.04, 53.88], [-3.4, 5.02, 53.79], [0.01, 7.06, 50.95], [-3.41, 6.92, 50.86], [-1.76, 4.04, 50.88], [-5.04, 4.04, 50.88], [-3.4, 5.0, 49.53], [-3.39, 3.09, 48.19], [-5.04, 5.97, 48.18], [-1.76, 5.97, 48.18], [-3.41, 9.1, 48.1], [-3.4, 5.01, 45.26], [-6.82, 4.87, 45.18], [-1.77, 8.14, 45.19], [-5.05, 8.14, 45.19], [-3.41, 9.1, 43.84], [-3.41, 7.19, 42.5], [-5.05, 10.07, 42.49], [-5.17, 3.92, 42.49], [0.01, 7.05, 42.42], [-3.36, 9.16, 39.74], [-3.03, 2.84, 38.84], [-5.15, 6.18, 39.46], [-1.65, 6.17, 39.58], [0.19, 7.0, 37.7], [-6.68, 5.02, 36.8], [-1.44, 8.08, 36.34], [-4.94, 8.19, 36.06], [-3.39, 5.3, 37.03]], "largest_force_eV_per_A": 0.043}, "notes_on_the_results": {"warnings": ["Alone, the slab of Fe₃Al₂Si₃ has states deep in its gap, as a face that isn't fully reconstructed does. Its bare levels, the dipole and the work may therefore be far from a real surface's, and so may the line-up where the crystals hardly bond.", "The joined cell has next to no gap in r²SCAN, so the offsets depend on how the states there are filled.", "The joined cell has rearranged, moving an atom of Al in Fe₃Al₂Si₃ by 1.6 Å and an atom of Cl in Rb₂PtCl₆ by 2.0 Å, and another search could end elsewhere.", "The crystals have begun to react or mix, and the values include that. These atoms have lost at least half of their shortest bonds to their own crystal, and are bonded to the other: 2 Cl of Rb₂PtCl₆ (from Pt to Fe)."]}, "run_times": ["structure search with the learned potential PET-MAD and D3 (264 atoms): 566 s on 16 vCPUs (AMD EPYC).", "r²SCAN+rVV10 potentials and edges of a bulk crystal in our DFT code, 2 runs (9 to 16 atoms): 7 to 17 s each on 16 vCPUs (AMD EPYC, Intel Xeon).", "HSE06 band edges of a bulk crystal in our DFT code, 2 runs (9 to 16 atoms): 9 s each on 16 vCPUs (AMD EPYC).", "r²SCAN+rVV10 relaxation of a slab in our DFT code, 3 runs (72 to 264 atoms): 86 to 1,327 s each on 16 vCPUs (AMD EPYC, Intel Xeon).", "r²SCAN+rVV10 single point of a slab in our DFT code, 3 runs (72 to 264 atoms): 71 to 501 s each on 16 vCPUs (AMD EPYC, Intel Xeon)."]}